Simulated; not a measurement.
{"formula": "Na2HAt", "space_group": "P4/nmm", "property": "Bader charges", "method": {"name": "r²SCAN, with Bader's analysis of the density", "program": "our DFT code", "known_error": "In our tests on over 100 crystals, our DFT code's and VASP's mean charges of an element differed by 0.01 e in the median, and by about 0.3 e at most, in perchlorates, where our DFT code's match a calculation with all the electrons."}, "notes": ["A Bader charge is not an oxidation state: in a salt it's usually smaller, and in an alloy it also counts how the atoms share the space.", "Our own script averages the atoms' charges, and gives any maximum of the density on a bond between two like atoms of a non-metal or metalloid to those atoms.", "The values leave out spin–orbit coupling.", "The remaining notes are on the crystal's structure and ground state.", "Nearly all the compounds of At from which the hull is built are copies of like elements' compounds, so a missing competing phase is likelier than usual.", "Spin–orbit coupling, left out unless a result names it, is strong in At. In our r²SCAN tests it raised four astatides' formation energies by 0.2 eV per At atom, lowered KAtF₄'s by as much, and narrowed the astatides' gaps by up to 0.9 eV.", "The gap in r²SCAN is typically 20 to 30% too narrow, by our tests.", "With spin–orbit coupling a gap in r²SCAN is usually too narrow, so it needn't be nearer the real one than the gap without."], "structure": {"origin_choice": 2, "cell": {"a": 4.625, "c": 9.348}, "sites": [["Na", "2a", 0.75, 0.25, 0], ["Na", "2c", 0.25, 0.25, 0.3191], ["H", "2c", 0.25, 0.25, 0.0738], ["At", "2c", 0.25, 0.25, 0.6786]], "relaxed_in": "r²SCAN", "starting_structure": "a guess, made by putting other elements into another crystal's structure, with its cell estimated from like compounds, by learned potentials and a fit to DFT's volumes"}, "values": {"mean_charges_e": {"Na": 0.85, "H": -0.82, "At": -0.88}, "mean_basin_volumes_Å3": {"Na": 10.5, "H": 18.6, "At": 60.4}}, "ground_state": {"method": "r²SCAN", "program": "our DFT code", "energy_above_hull_meV_per_atom": 20, "magnetic_order": "none"}, "run_times": {"this_property": ["Our DFT code, r²SCAN single point with Bader charges (8 atoms, 192 k-points): 15 s on 4 vCPUs (Intel Xeon)."]}}